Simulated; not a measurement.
{"material": "amorphous Mg₄₆Si₄₄Ti₁₀ oxide", "family": "silicate, aluminate and oxynitride glasses", "design": {"Al": 0, "Mg": 46, "Sr": 0, "La": 0, "Y": 0, "Sc": 0, "Ta": 0, "Ti": 10, "nitrogen": 0}, "nominal_atomic_percent": {"Mg": 18.11, "Si": 17.32, "Ti": 3.94, "O": 60.63}, "method": "One small cell of this glass, which a learned potential quenched from the melt. r²SCAN in the DFT code relaxed the atoms without spin, in a cell whose volume the potential had set, and HSE06 was run on the result. A gap lies between a cell's highest filled and lowest empty levels at Γ, so tail and defect states count. The formation energy is from the elements' crystals and O₂ and N₂ molecules, with no correction. The quench is many orders of magnitude faster than any real melt's, and the glass has no hydrogen or pores, so a deposited film may be denser or lighter. This composition may crystallise or unmix when it is really melted.", "check_against_measurements": "None of these values has been checked against measurements.", "atoms_in_the_cell": {"Mg": 14, "O": 48, "Si": 14, "Ti": 3}, "shows_crystalline_order": false, "formation_energy_ev_per_atom": -2.928, "r2scan_gap_ev": 3.206, "hse06_gap_ev": 4.532, "relaxation": {"converged": true, "steps": 6, "energy_change_ev": -0.123, "largest_force_left_ev_per_angstrom": 0.052}, "structure_from_the_learned_potential": {"cubic_cell_side_angstrom": 10.002, "positions_angstrom": {"Mg": [[6.393, 3.229, 5.818], [4.084, 9.896, 5.179], [3.408, 1.043, 2.01], [6.066, 5.397, 7.877], [1.088, 3.887, 6.864], [0.882, 6.921, 2.33], [3.675, 7.35, 9.999], [1.458, 2.017, 9.099], [0.601, 5.109, 9.941], [5.908, 9.634, 1.388], [9.157, 5.004, 4.712], [2.103, 9.381, 7.485], [2.328, 6.205, 5.405], [1.079, 8.726, 4.771]], "O": [[2.04, 3.993, 9.092], [4.482, 9.331, 2.965], [7.781, 6.136, 4.0], [2.952, 7.898, 4.511], [3.963, 9.075, 7.051], [9.944, 2.733, 7.886], [7.196, 8.898, 4.887], [2.652, 5.113, 6.922], [9.752, 3.67, 3.059], [2.964, 7.438, 1.876], [2.274, 2.252, 3.039], [6.711, 4.041, 1.221], [0.206, 8.379, 0.937], [9.936, 5.401, 6.525], [5.03, 8.778, 9.735], [7.388, 8.277, 1.757], [8.434, 7.431, 6.715], [9.85, 6.714, 8.853], [1.943, 0.643, 0.725], [6.339, 8.575, 7.409], [4.411, 3.395, 8.007], [7.184, 6.153, 9.603], [8.86, 4.034, 9.761], [5.269, 0.931, 8.363], [2.228, 8.435, 9.23], [5.653, 3.794, 3.522], [2.701, 1.4, 7.726], [2.112, 0.39, 5.003], [8.055, 1.628, 9.089], [8.192, 3.18, 5.037], [1.599, 5.063, 1.617], [8.033, 9.093, 9.365], [5.538, 5.08, 5.754], [4.833, 1.738, 5.927], [0.943, 5.774, 4.05], [1.03, 7.854, 6.574], [0.347, 0.15, 8.86], [1.373, 3.091, 5.175], [8.936, 5.954, 1.369], [9.883, 1.254, 3.99], [9.736, 8.125, 3.571], [7.594, 2.055, 2.748], [7.281, 3.774, 7.633], [5.063, 6.636, 3.467], [8.49, 0.046, 6.946], [4.272, 5.771, 8.927], [3.34, 4.879, 4.117], [5.275, 1.698, 1.73]], "Si": [[9.871, 6.851, 7.221], [1.436, 1.72, 4.358], [8.714, 0.279, 8.542], [1.226, 9.325, 0.097], [6.247, 2.874, 2.284], [8.832, 2.497, 3.724], [8.475, 3.079, 8.444], [3.884, 7.776, 3.161], [4.247, 1.848, 7.457], [5.118, 9.306, 8.193], [7.822, 5.013, 0.595], [7.588, 8.766, 6.43], [3.329, 4.621, 8.281], [4.951, 5.143, 4.234]], "Ti": [[7.959, 7.791, 3.529], [8.467, 7.602, 0.295], [1.656, 4.262, 3.203]]}}, "structure_relaxed_by_dft": {"cubic_cell_side_angstrom": 10.002, "positions_angstrom": {"Mg": [[6.392, 3.211, 5.791], [4.068, 9.903, 5.216], [3.404, 1.061, 2.014], [6.041, 5.321, 7.911], [1.069, 3.884, 6.87], [0.886, 6.9, 2.346], [3.68, 7.35, 0.01], [1.474, 2.009, 9.107], [0.598, 5.124, 9.939], [5.9, 9.647, 1.382], [9.16, 4.983, 4.704], [2.081, 9.382, 7.481], [2.343, 6.207, 5.401], [1.065, 8.749, 4.783]], "O": [[2.033, 3.976, 9.094], [4.488, 9.327, 2.961], [7.825, 6.18, 3.972], [2.943, 7.912, 4.505], [3.943, 9.083, 7.076], [9.938, 2.696, 7.88], [7.205, 8.921, 4.889], [2.621, 5.14, 6.945], [9.749, 3.652, 3.025], [2.956, 7.455, 1.875], [2.289, 2.223, 3.085], [6.737, 4.036, 1.22], [0.206, 8.37, 0.932], [9.89, 5.381, 6.531], [5.031, 8.776, 9.738], [7.394, 8.285, 1.743], [8.416, 7.428, 6.728], [9.885, 6.695, 8.84], [1.953, 0.632, 0.724], [6.336, 8.671, 7.414], [4.416, 3.436, 7.973], [7.179, 6.14, 9.608], [8.871, 4.033, 9.738], [5.219, 0.958, 8.409], [2.247, 8.436, 9.233], [5.65, 3.782, 3.505], [2.695, 1.437, 7.711], [2.085, 0.404, 5.083], [8.052, 1.601, 9.093], [8.185, 3.173, 5.003], [1.611, 5.068, 1.615], [8.087, 9.054, 9.312], [5.547, 5.064, 5.731], [4.843, 1.728, 5.947], [0.946, 5.755, 4.056], [1.012, 7.845, 6.567], [0.377, 0.143, 8.849], [1.32, 3.117, 5.17], [8.962, 5.961, 1.334], [9.886, 1.236, 3.994], [9.763, 8.123, 3.554], [7.595, 2.027, 2.739], [7.264, 3.73, 7.641], [5.056, 6.644, 3.466], [8.526, 0.054, 6.925], [4.251, 5.774, 8.948], [3.343, 4.885, 4.108], [5.277, 1.703, 1.709]], "Si": [[9.856, 6.834, 7.218], [1.425, 1.728, 4.393], [8.757, 0.275, 8.515], [1.239, 9.312, 0.103], [6.261, 2.868, 2.276], [8.845, 2.483, 3.706], [8.475, 3.054, 8.445], [3.872, 7.78, 3.164], [4.241, 1.876, 7.462], [5.092, 9.342, 8.207], [7.843, 5.011, 0.584], [7.597, 8.78, 6.439], [3.313, 4.63, 8.29], [4.945, 5.136, 4.221]], "Ti": [[7.986, 7.823, 3.549], [8.451, 7.615, 0.322], [1.653, 4.274, 3.205]]}}, "run_times": ["a learned potential's quench at 7 K/ps in LAMMPS, 4 melts to a run, 4 runs (399 to 401 atoms): 4,148 to 4,260 s each on 4 vCPUs (AMD EPYC).", "a learned potential's quench of 6 small cells in LAMMPS (81 atoms): 193 s on 4 vCPUs (AMD EPYC).", "r²SCAN relaxation, 6 runs (79 to 81 atoms): 20 to 64 s each on 16 vCPUs (AMD EPYC, Intel Xeon).", "r²SCAN single point, 6 runs (79 to 81 atoms): 6 to 14 s each on 16 vCPUs (AMD EPYC, Intel Xeon).", "HSE06 single point, 6 runs (79 to 81 atoms): 17 to 49 s each on 16 vCPUs (AMD EPYC, Intel Xeon)."]}